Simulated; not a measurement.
{"property": "segregation of a dopant, solute or vacancy to a planar fault", "host": "TiSi2", "host_structure": "C54", "fault": "stacking fault on (0 0 1), with a shift of 1/4[1 1 0]", "guest": "Nb on a site of Ti", "series": ["Guests on sites of Ti at the stacking fault on (0 0 1), with a shift of 1/4[1 1 0] in C54 TiSi2"], "definition": "A segregation energy is that of the cell with the guest at a site, less that with it at the reference, 11.8 Å from the fault's middle. A negative one means that the fault binds the guest.", "method": "r²SCAN, with plane waves and PAW, in a fixed periodic cell of 108 sites, in which the faults lie 26 Å apart and the guest 8.2 Å from its images. The learned potential PET-MAD, which knows no charge, relaxed 15 starts, with the guest or its neighbours pushed off each site. r²SCAN relaxed every atom, from each ideal site, keeping each start's symmetry. The plane waves faded out smoothly about a cutoff of 360 eV, with Gaussian smearing of 0.2 eV, and energies are taken to zero width. It was relaxed on 3×3×1 k-points, and its energy is on 9×9×2. The DFT code's search for lower electronic states ran on each final structure, on the coarser mesh, and included magnetic ones. PBEsol and RPBE repeated the main sites as single points on r²SCAN's structures, at 330 and 330 eV. The structures were scaled by 0.996 for PBEsol and 1.011 for RPBE, which brings the pure host to that functional's own volume. There is no spin–orbit coupling, and no vibration or temperature. Neighbours are listed out to 3.07 Å, or to 1.22 times the nearest one's distance if that is more.", "known_errors": "These segregation energies haven't been checked against measurements. Wider or longer cells, or denser k-meshes, moved the energies of ten substitutional solutes in nonmagnetic elemental metals by 0.005 eV (5%) on average, and at most by 0.02. Larger cells weren't tried in compounds. A search with three times the starts and no symmetry changed one of 13 cases drawn at random, none of them an interstitial, by over 0.01 eV. That was Ni in TiN, by 0.06, which can leave its site in several directions. A metal's expansion is an estimate, corrected by the finer mesh's stress and a guessed stiffness, and can differ by 0.05 Å from its relaxed structure's.", "segregation_energy_on_the_site_nearest_the_fault's_middle_eV": {"r2SCAN": -0.052, "PBEsol": -0.048, "RPBE": -0.045}, "agreement": "The methods agree on the sign. They span 0.007, or 14% of their mean size.", "sites": [{"height_ang": 1.09, "segregation_energy_eV": {"r2SCAN": -0.052, "PBEsol": -0.048, "RPBE": -0.045}, "r2SCAN": {"without_the_guest": {"neighbours_ang": "2 Si at 2.551, 2 Si at 2.574, 2 Si at 2.710, 2 Si at 2.740, 2 Si at 2.804", "bader_charge_e": 1.25}, "neighbours_ang": "2 Si at 2.585, 2 Si at 2.606, 2 Si at 2.731, 2 Si at 2.755, 1 Si at 2.803, 1 Si at 2.808", "move_off_the_site_ang": 0.01, "bader_charge_e": 0.85, "segregation_on_the_coarser_mesh_eV": -0.061}}, {"height_ang": 3.2, "segregation_energy_eV": {"r2SCAN": -0.045, "PBEsol": -0.041, "RPBE": -0.038}, "r2SCAN": {"without_the_guest": {"neighbours_ang": "2 Si at 2.562, 2 Si at 2.569, 2 Si at 2.720, 2 Si at 2.759, 2 Si at 2.775", "bader_charge_e": 1.25}, "neighbours_ang": "2 Si at 2.593, 2 Si at 2.603, 2 Si at 2.740, 2 Si at 2.772, 2 Si at 2.781", "move_off_the_site_ang": 0.01, "bader_charge_e": 0.85, "segregation_on_the_coarser_mesh_eV": -0.06}}, {"height_ang": 5.37, "segregation_energy_eV": {"r2SCAN": -0.007}, "r2SCAN": {"without_the_guest": {"neighbours_ang": "2 Si at 2.537, 2 Si at 2.558, 2 Si at 2.727, 2 Si at 2.740, 2 Si at 2.786", "bader_charge_e": 1.25}, "neighbours_ang": "2 Si at 2.572, 2 Si at 2.592, 2 Si at 2.745, 2 Si at 2.755, 2 Si at 2.792", "move_off_the_site_ang": 0.01, "bader_charge_e": 0.84, "segregation_on_the_coarser_mesh_eV": -0.011}}, {"height_ang": 9.62, "segregation_energy_eV": {"r2SCAN": 0.006}, "r2SCAN": {"without_the_guest": {"neighbours_ang": "4 Si at 2.545, 4 Si at 2.739, 2 Si at 2.775", "bader_charge_e": 1.25}, "neighbours_ang": "4 Si at 2.580, 4 Si at 2.756, 2 Si at 2.783", "move_off_the_site_ang": 0.0, "bader_charge_e": 0.85, "segregation_on_the_coarser_mesh_eV": 0.004}}, {"height_ang": 11.75, "role": "the reference", "stands_at_eV": 0.0, "r2SCAN": {"without_the_guest": {"neighbours_ang": "4 Si at 2.546, 4 Si at 2.738, 2 Si at 2.777", "bader_charge_e": 1.25}, "neighbours_ang": "4 Si at 2.581, 4 Si at 2.755, 2 Si at 2.784", "move_off_the_site_ang": 0.0, "bader_charge_e": 0.85}}], "relaxation_volume_at_the_reference_from_the_cell's_pressure_r2SCAN_ang3": 1.6, "clean_fault_r2SCAN": {"energy_mJ_per_m2": 186, "expansion_along_the_normal_ang": 0.08, "volume_for_each_site_ang3": 14.01}, "perfect_crystal_r2SCAN": {"space_group": "Fddd (70)", "unstrained_cell_to_which_the_indices_refer": {"a_ang": 8.228, "b_ang": 4.778, "c_ang": 8.523, "alpha": 90.0, "beta": 90.0, "gamma": 90.0}, "bulk_modulus_at_fixed_shape_and_sites_GPa": 151}, "structures_r2SCAN": {"about": "The atoms are those nearest the guest, in Å from it, with z along the fault's normal.", "cell_ang": [[7.115, 4.132, 0.0], [-7.157, 4.132, 0.0], [-1.179, -2.066, 25.653]], "at_a_height_of_1.09_ang": ["Nb 0.000 0.000 0.000", "Si 1.261 -0.699 2.144", "Si -1.262 0.699 2.145", "Si -1.171 -0.771 -2.195", "Si 1.180 0.757 -2.197", "Si -2.380 1.337 -0.026", "Si 2.380 -1.342 -0.029", "Si 2.410 1.331 -0.027", "Si -2.410 -1.336 -0.029", "Si -0.036 2.803 -0.025", "Si 0.036 -2.808 -0.022", "Ti 1.179 2.063 2.113", "Ti -1.182 -2.068 2.114", "Ti -1.197 2.059 -2.203", "Ti 1.205 -2.078 -2.202", "Si 3.530 0.687 2.128", "Si -3.530 -0.687 2.128", "Si 1.199 3.386 -2.181", "Si 1.172 -3.442 2.131", "Si -3.591 0.723 -2.182", "Si 3.600 -0.737 -2.180", "Si -1.144 -0.679 4.268", "Si 1.149 0.676 4.269", "Si 0.026 1.364 -4.336", "Si -0.017 -1.385 -4.335", "Ti 3.577 -2.068 2.118"], "at_the_reference": ["Nb 0.000 0.000 0.000", "Si -1.251 0.679 -2.152", "Si -0.035 -1.423 2.153", "Si 1.255 -0.672 -2.152", "Si 0.037 1.423 2.153", "Si -2.369 1.405 0.005", "Si 2.371 -1.402 0.005", "Si 0.047 -2.754 0.002", "Si -0.044 2.757 0.001", "Si -2.407 -1.396 0.003", "Si 2.409 1.398 0.003", "Ti -1.176 -2.062 -2.128", "Ti -2.377 0.000 2.136", "Ti 1.184 2.071 -2.128", "Ti 2.382 0.002 2.136", "Si -3.538 -0.669 -2.137", "Si -2.336 -2.742 2.139", "Si 3.543 0.675 -2.137", "Si 2.419 -2.744 2.136", "Si -1.184 3.461 -2.135", "Si -1.156 -0.678 -4.265", "Si 1.161 0.688 -4.265", "Si 1.166 0.669 4.272", "Si -1.165 -0.672 4.272", "Ti -3.575 2.070 -2.130", "Ti 0.024 -4.131 2.139"]}, "run_times": ["r²SCAN relaxation of the perfect crystal, in the DFT code (6 atoms): 77 s on 8 vCPUs (AMD EPYC).", "a search of a boundary's structures on the learned potential PET-MAD (36 atoms): 45 s on 16 vCPUs (AMD EPYC).", "r²SCAN relaxation of a fault, with single points of it and of the perfect crystal, in the DFT code (36 atoms): 435 s on 16 vCPUs (AMD EPYC).", "a search of a guest's sites and forms on the learned potential PET-MAD (108 atoms): 38 s on 16 vCPUs (AMD EPYC).", "r²SCAN runs of the wide cell without a guest, in the DFT code, 2 runs (108 atoms): 152 to 273 s each on 16 vCPUs (AMD EPYC).", "r²SCAN relaxation and single point of a guest at one site, in the DFT code, 5 runs (108 atoms): 717 to 1,177 s each on 16 vCPUs (Intel Xeon, Intel Xeon 6975P-C, Intel Xeon Platinum 8488C).", "PBEsol search for the perfect crystal's volume, in the DFT code (6 atoms): 32 s on 8 vCPUs (AMD EPYC).", "PBEsol single points on r²SCAN's structures, in the DFT code, 3 runs (108 atoms): 197 to 511 s each on 16 vCPUs (AMD EPYC, Intel Xeon).", "RPBE search for the perfect crystal's volume, in the DFT code (6 atoms): 28 s on 8 vCPUs (AMD EPYC).", "RPBE single points on r²SCAN's structures, in the DFT code, 3 runs (108 atoms): 315 to 562 s each on 16 vCPUs (Intel Xeon, Intel Xeon 6975P-C)."]}